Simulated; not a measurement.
{"material": "Fd-3m Si(100) on R-3m CdCN₂(01-12)", "family": "junctions of semiconductors and insulators", "design": {"substrate": "CdCN2", "film": "Si", "fit": 1}, "method": "One abrupt interface between two stoichiometric slabs in vacuum, at 0 K, with the film strained to the substrate. Indices are on the axes of each space group's standard setting. Each crystal was relaxed beforehand in r²SCAN+rVV10 in VASP. The learned potential PET-MAD ranked its faces and endings, and with D3 chose the arrangement, and but for magnetic metals and some other magnets set the film's thinning and inner displacements and each slab's far face, which DFT holds as they are. r²SCAN+rVV10 in our DFT code (PAW, 480 eV, dipole correction) relaxed up to 6 Å on each side of the interface, and the same atoms of each slab alone, for up to three pairs of endings. The values are those of the pair with the highest work of separation less the cost of its two cuts, which is the potential's less what the bare slabs gain in DFT. Band edges are those of the unstrained bulk crystals in HSE06, plus any spin–orbit shift from r²SCAN in VASP, lined up by the atoms' potentials in each slab's middle, and followed to the interface along any field there.", "check_against_measurements": {"summary": "The valence offsets were compared with published measurements on 103 pairs, whatever face was measured, and the conduction offsets on 40, many of them derived from measured gaps. They were 0.91 and 0.93 eV off (root mean square). Half of the valence offsets were within 0.38 eV, but 19 missed by over 1 eV, and the worst by 3.9 eV. Sorted afterwards, those with a face that is said to be made neutral by a partly filled plane, or with a warning of a field, did no better than predicting no change, and those with a gap of over 6 eV were about 1.2 eV off. The work and the dipole are unchecked. About a fifth of the library was added after this comparison: most of its magnets, ordered alloys and semimetals, every crystal of over 24 atoms, and those with Pr, Nd or a noble gas.", "properties": {"valence offset": {"bar": "missed, with a mean error in a change of 0.92 eV, against a bar of 0.35 and 1.76 for predicting no change", "least_change_taken_as_resolved": "0.95 eV"}, "conduction offset": {"bar": "missed, with a mean error in a change of 0.70 eV, against a bar of 0.35 and 1.42 for predicting no change", "least_change_taken_as_resolved": "0.95 eV"}}}, "known_limit": "Our DFT code often warns that a k-mesh, which is shifted off Γ, lacks the crystal's symmetry. For 107 bulk crystals with that warning, the HSE06 gaps were within 0.1 eV of VASP's. Its effect on the slabs is untested.", "warnings": ["Nothing tests how far the two crystals would react in time, or whether this interface could be grown. Other faces, endings or oxygen contents can give very different values."], "caution": "Some of these results are doubtful; see the notes after them.", "substrate": {"formula": "CdCN2", "space_group": "R-3m", "lattice_lengths_A": [3.533, 3.533, 14.586], "face": "(01-12)", "cells_in_the_ending": 1, "outer_planes_before_relaxing": "N, CdC at 0.5 Å, N at 1.0 Å, N at 2.8 Å", "on_the_relaxed_bare_face": "each element's outermost atom lies at a depth of 0.0 Å for N, 0.3 Å for C and 0.4 Å for Cd", "hse06_gap_eV": 3.6, "r2scan_rvv10_gap_without_spin_orbit_coupling_eV": 2.73, "spin_orbit_coupling_included": true, "bare_ionisation_energy_eV": 5.7, "bare_electron_affinity_eV": 2.11}, "film": {"formula": "Si", "space_group": "Fd-3m", "lattice_lengths_A": [5.431, 5.431, 5.431], "face": "(100)", "cells_in_the_ending": 1, "outer_planes_before_relaxing": "Si, Si at 1.4 Å, Si at 2.7 Å", "note": "The lattice lengths are the unstrained crystal's, and the bare levels the strained film's.", "hse06_gap_eV": 1.12, "r2scan_rvv10_gap_without_spin_orbit_coupling_eV": 0.72, "spin_orbit_coupling_included": false, "bare_ionisation_energy_eV": 5.21, "bare_electron_affinity_eV": 4.1}, "fit": "4 cells of Si(100) on 3 of CdCN₂(01-12), with [001] along [01-1-1], in 55.9 Å² and 160 atoms; the film is strained by −2.4% and −2.9% in the plane and +2.4% along its normal", "values": {"valence_offset_eV": 1.89, "conduction_offset_eV": -0.6, "work_of_separation_J_per_m2": 1.37, "shortest_distance_across_A": 1.79, "interface_dipole_eV": 1.4, "alignment": "straddling (type I), with the lower conduction edge in Si and the higher valence edge in Si"}, "standard_errors": {}, "definitions": {"valence_offset_eV": "The film's valence edge less the substrate's.", "conduction_offset_eV": "The film's conduction edge less the substrate's.", "work_of_separation_J_per_m2": "The energy to part the interface into two relaxed slabs, with the film still strained.", "shortest_distance_across_A": "The shortest distance between an atom of the substrate and one of the film.", "interface_dipole_eV": "How far joining raises the film's levels against the substrate's, from where a common vacuum level puts them."}, "search": ["the learned potential PET-MAD, with D3's dispersion, relaxed 32 placings, and has a work of separation of 1.44 J/m² for this one", "CdCN₂ ends, before relaxing and in one cell of its face, in N, CdC at 0.5 Å, N at 1.0 Å, N at 2.8 Å", "Si ends, before relaxing and in one cell of its face, in Si, Si at 1.4 Å, Si at 2.7 Å", "the far face of Si, away from the interface, is capped with hydrogen, which the count of atoms includes"], "other_endings": [], "bonding": "shortest distance across 1.79 Å (Si–N, the film's atom first); contacts within 1.17 times their covalent radii and 0.7 Å of both atoms' shortest: Si–N 3.6 per nm² at 1.79–1.80 Å, Si–Cd 3.6 per nm² at 2.54–2.60 Å", "structure": {"cell_A": [[0.0, 5.273, 0.0], [-10.599, 0.0, 0.0], [0.0, 0.0, 57.6]], "symbols": "N Cd C N N Cd C N N Cd C N N Cd C N N Cd C N N Cd C N N Cd C N N Cd C N N Cd C N N Cd C N N Cd C N N Cd C N N Cd C N N Cd C N N Cd C N N Cd C N N Cd C N N Cd C N N Cd C N N Cd C N N Cd C N Si Si Si Si Si Si Si Si Si Si Si Si Si Si Si Si Si H H Si Si Si Si Si Si Si Si Si Si Si Si Si Si Si Si Si H H Si Si Si Si Si Si Si Si Si Si Si Si Si Si Si Si Si H H Si Si Si Si Si Si Si Si Si Si Si Si Si Si Si Si Si H H", "substrate_atoms": 84, "positions_from_the_learned_potential_A": [[-5.3, 1.88, 7.16], [-7.06, 3.27, 7.56], [-5.3, 0.7, 7.47], [-5.3, 4.78, 7.81], [-3.53, 3.13, 9.91], [-5.3, 4.62, 10.25], [-7.07, 1.98, 10.32], [-7.06, 0.82, 10.73], [-5.3, 4.31, 12.61], [-7.07, 0.54, 13.08], [-5.3, 3.17, 13.08], [-5.3, 2.04, 13.56], [-3.53, 0.22, 15.43], [-5.3, 1.72, 15.91], [-7.07, 4.36, 15.91], [-7.07, 3.22, 16.38], [-5.3, 1.4, 18.25], [-7.07, 2.91, 18.73], [-5.3, 0.27, 18.73], [-5.3, 4.41, 19.2], [-3.56, 2.59, 21.1], [-5.31, 4.1, 21.55], [-7.06, 1.47, 21.8], [-7.07, 0.36, 22.35], [-5.24, 3.71, 23.98], [-7.06, 5.08, 24.54], [-5.1, 2.77, 24.73], [-4.96, 1.77, 25.44], [-1.76, 1.88, 7.16], [-3.53, 3.27, 7.56], [-1.76, 0.7, 7.47], [-1.76, 4.78, 7.81], [-0.0, 3.13, 9.91], [-1.77, 4.62, 10.25], [-3.53, 1.98, 10.32], [-3.53, 0.82, 10.73], [-1.77, 4.31, 12.61], [-3.53, 0.54, 13.08], [-1.77, 3.17, 13.08], [-1.77, 2.04, 13.56], [-0.0, 0.22, 15.43], [-1.77, 1.72, 15.91], [-3.53, 4.36, 15.91], [-3.53, 3.22, 16.38], [-1.77, 1.4, 18.25], [-3.53, 2.91, 18.73], [-1.77, 0.27, 18.73], [-1.77, 4.41, 19.2], [-10.58, 2.67, 21.04], [-1.79, 4.16, 21.44], [-3.61, 1.47, 21.59], [-3.66, 0.35, 22.09], [-1.65, 3.9, 23.69], [-3.4, 5.22, 24.38], [-1.73, 2.72, 24.05], [-1.81, 1.57, 24.4], [-8.83, 1.88, 7.16], [-10.6, 3.27, 7.56], [-8.83, 0.7, 7.47], [-8.83, 4.78, 7.81], [-7.07, 3.13, 9.91], [-8.83, 4.62, 10.25], [-0.0, 1.98, 10.32], [-10.6, 0.82, 10.73], [-8.83, 4.31, 12.61], [0.0, 0.54, 13.08], [-8.83, 3.17, 13.08], [-8.83, 2.04, 13.56], [-7.07, 0.22, 15.43], [-8.83, 1.72, 15.91], [0.0, 4.36, 15.91], [-10.6, 3.22, 16.38], [-8.83, 1.4, 18.25], [0.0, 2.91, 18.73], [-8.83, 0.27, 18.73], [-8.83, 4.41, 19.2], [-7.06, 2.56, 21.23], [-8.8, 4.12, 21.5], [-10.53, 1.52, 21.46], [-10.48, 0.37, 21.88], [-9.01, 3.74, 23.9], [-0.09, 0.16, 24.12], [-9.29, 2.81, 24.61], [-9.59, 1.82, 25.3], [-9.9, 2.24, 49.05], [-8.81, 0.69, 47.72], [-10.13, 4.64, 46.34], [-0.84, 0.71, 44.95], [-10.11, 2.02, 43.57], [-8.78, 0.7, 42.18], [-10.11, 4.66, 40.79], [-0.83, 0.7, 39.4], [-10.11, 2.02, 38.01], [-8.78, 0.7, 36.62], [-10.11, 4.66, 35.23], [-0.83, 0.7, 33.84], [-10.11, 2.02, 32.45], [-8.8, 0.69, 31.01], [-10.17, 4.62, 29.6], [-0.85, 0.67, 28.12], [-9.49, 1.5, 27.04], [-8.86, 3.29, 49.24], [-10.25, 1.87, 50.44], [-4.6, 2.24, 49.05], [-3.51, 0.69, 47.72], [-4.83, 4.64, 46.34], [-6.13, 0.71, 44.95], [-4.81, 2.02, 43.57], [-3.48, 0.7, 42.18], [-4.81, 4.66, 40.79], [-6.13, 0.7, 39.4], [-4.81, 2.02, 38.01], [-3.48, 0.7, 36.62], [-4.81, 4.66, 35.23], [-6.13, 0.7, 33.84], [-4.81, 2.02, 32.45], [-3.45, 0.72, 31.02], [-4.84, 4.6, 29.73], [-6.13, 0.68, 28.38], [-4.38, 1.53, 27.11], [-3.56, 3.29, 49.24], [-4.95, 1.87, 50.44], [-1.95, 4.88, 49.05], [-0.86, 3.33, 47.72], [-2.18, 2.01, 46.34], [-3.48, 3.34, 44.95], [-2.16, 4.66, 43.57], [-0.83, 3.34, 42.18], [-2.16, 2.02, 40.79], [-3.48, 3.34, 39.4], [-2.16, 4.66, 38.01], [-0.83, 3.34, 36.62], [-2.16, 2.02, 35.23], [-3.48, 3.34, 33.84], [-2.16, 4.66, 32.45], [-0.83, 3.34, 31.07], [-2.08, 2.05, 29.61], [-3.5, 3.36, 28.28], [-2.71, 5.08, 26.92], [-0.91, 0.65, 49.24], [-2.3, 4.51, 50.44], [-7.25, 4.88, 49.05], [-6.16, 3.33, 47.72], [-7.48, 2.01, 46.34], [-8.78, 3.34, 44.95], [-7.46, 4.66, 43.57], [-6.13, 3.34, 42.18], [-7.46, 2.02, 40.79], [-8.78, 3.34, 39.4], [-7.46, 4.66, 38.01], [-6.13, 3.34, 36.62], [-7.46, 2.02, 35.23], [-8.78, 3.34, 33.84], [-7.46, 4.66, 32.45], [-6.13, 3.34, 31.13], [-7.42, 2.08, 29.72], [-8.72, 3.35, 28.25], [-7.78, 5.09, 26.99], [-6.21, 0.65, 49.24], [-7.6, 4.51, 50.44]], "relaxed_positions_A": [[-5.3, 1.88, 7.16], [-7.06, 3.27, 7.56], [-5.3, 0.7, 7.47], [-5.3, 4.78, 7.81], [-3.53, 3.13, 9.91], [-5.3, 4.62, 10.25], [-7.07, 1.98, 10.32], [-7.06, 0.82, 10.73], [-5.3, 4.31, 12.61], [-7.07, 0.54, 13.08], [-5.3, 3.17, 13.08], [-5.3, 2.04, 13.56], [-3.53, 0.22, 15.43], [-5.3, 1.72, 15.91], [-7.07, 4.36, 15.91], [-7.07, 3.22, 16.38], [-5.3, 1.4, 18.25], [-7.07, 2.91, 18.73], [-5.3, 0.27, 18.73], [-5.3, 4.41, 19.2], [-3.56, 2.57, 21.05], [-5.31, 4.05, 21.6], [-7.07, 1.46, 21.77], [-7.08, 0.37, 22.34], [-5.27, 3.69, 23.95], [-7.04, 5.05, 24.59], [-5.1, 2.75, 24.72], [-4.94, 1.79, 25.46], [-1.76, 1.88, 7.16], [-3.53, 3.27, 7.56], [-1.76, 0.7, 7.47], [-1.76, 4.78, 7.81], [-0.0, 3.13, 9.91], [-1.77, 4.62, 10.25], [-3.53, 1.98, 10.32], [-3.53, 0.82, 10.73], [-1.77, 4.31, 12.61], [-3.53, 0.54, 13.08], [-1.77, 3.17, 13.08], [-1.77, 2.04, 13.56], [0.0, 0.22, 15.43], [-1.77, 1.72, 15.91], [-3.53, 4.36, 15.91], [-3.53, 3.22, 16.38], [-1.77, 1.4, 18.25], [-3.53, 2.91, 18.73], [-1.77, 0.27, 18.73], [-1.77, 4.41, 19.2], [-10.57, 2.65, 21.01], [-1.79, 4.17, 21.45], [-3.63, 1.44, 21.53], [-3.69, 0.31, 22.01], [-1.65, 3.9, 23.65], [-3.39, 5.18, 24.45], [-1.73, 2.69, 23.91], [-1.83, 1.52, 24.14], [-8.83, 1.88, 7.16], [-10.6, 3.27, 7.56], [-8.83, 0.7, 7.47], [-8.83, 4.78, 7.81], [-7.07, 3.13, 9.91], [-8.83, 4.62, 10.25], [-0.0, 1.98, 10.32], [-10.6, 0.82, 10.73], [-8.83, 4.31, 12.61], [0.0, 0.54, 13.08], [-8.83, 3.17, 13.08], [-8.83, 2.04, 13.56], [-7.07, 0.22, 15.43], [-8.83, 1.72, 15.91], [0.0, 4.36, 15.91], [-10.6, 3.22, 16.38], [-8.83, 1.4, 18.25], [0.0, 2.91, 18.73], [-8.83, 0.27, 18.73], [-8.83, 4.41, 19.2], [-7.06, 2.54, 21.17], [-8.79, 4.08, 21.54], [-10.51, 1.5, 21.43], [-10.45, 0.35, 21.86], [-9.02, 3.71, 23.89], [-0.08, 0.12, 24.17], [-9.33, 2.78, 24.6], [-9.66, 1.82, 25.32], [-9.9, 2.26, 49.07], [-8.81, 0.71, 47.75], [-10.13, 4.66, 46.36], [-0.84, 0.72, 44.98], [-10.11, 2.04, 43.59], [-8.79, 0.72, 42.2], [-10.11, 4.67, 40.81], [-0.84, 0.72, 39.42], [-10.11, 2.04, 38.03], [-8.79, 0.72, 36.64], [-10.11, 4.67, 35.25], [-0.84, 0.72, 33.86], [-10.11, 2.04, 32.47], [-8.81, 0.71, 31.03], [-10.17, 4.63, 29.63], [-0.86, 0.7, 28.17], [-9.51, 1.51, 27.08], [-8.87, 3.31, 49.26], [-10.26, 1.89, 50.46], [-4.61, 2.26, 49.07], [-3.52, 0.71, 47.75], [-4.83, 4.66, 46.36], [-6.14, 0.72, 44.98], [-4.81, 2.04, 43.59], [-3.49, 0.72, 42.2], [-4.81, 4.67, 40.81], [-6.14, 0.72, 39.42], [-4.81, 2.04, 38.03], [-3.49, 0.72, 36.64], [-4.81, 4.67, 35.25], [-6.14, 0.72, 33.86], [-4.81, 2.04, 32.47], [-3.46, 0.73, 31.04], [-4.84, 4.6, 29.76], [-6.13, 0.7, 28.41], [-4.37, 1.55, 27.15], [-3.57, 3.31, 49.26], [-4.96, 1.89, 50.46], [-1.96, 4.9, 49.07], [-0.87, 3.34, 47.75], [-2.18, 2.02, 46.36], [-3.49, 3.36, 44.98], [-2.16, 4.67, 43.59], [-0.84, 3.36, 42.2], [-2.16, 2.04, 40.81], [-3.49, 3.36, 39.42], [-2.16, 4.67, 38.03], [-0.84, 3.36, 36.64], [-2.16, 2.04, 35.25], [-3.49, 3.36, 33.86], [-2.16, 4.67, 32.47], [-0.83, 3.36, 31.11], [-2.09, 2.07, 29.65], [-3.5, 3.38, 28.32], [-2.7, 5.1, 26.96], [-0.92, 0.67, 49.26], [-2.31, 4.53, 50.46], [-7.25, 4.9, 49.07], [-6.16, 3.34, 47.75], [-7.48, 2.02, 46.36], [-8.79, 3.36, 44.98], [-7.46, 4.67, 43.59], [-6.14, 3.36, 42.2], [-7.46, 2.04, 40.81], [-8.79, 3.36, 39.42], [-7.46, 4.67, 38.03], [-6.14, 3.36, 36.64], [-7.46, 2.04, 35.25], [-8.79, 3.36, 33.86], [-7.46, 4.67, 32.47], [-6.14, 3.36, 31.17], [-7.42, 2.09, 29.74], [-8.73, 3.36, 28.29], [-7.79, 5.11, 27.02], [-6.22, 0.67, 49.26], [-7.61, 4.53, 50.46]], "largest_force_eV_per_A": 0.058}, "notes_on_the_results": {"warnings": ["Alone, the slab of Si has states deep in its gap, as a face that isn't fully reconstructed does. Its bare levels, the dipole and the work may therefore be far from a real surface's, and so may the line-up where the crystals hardly bond."]}, "run_times": ["structure search with the learned potential PET-MAD and D3 (160 atoms): 496 s on 16 vCPUs (AMD EPYC).", "r²SCAN+rVV10 potentials and edges of a bulk crystal in our DFT code, 2 runs (2 to 4 atoms): 4 to 5 s each on 16 vCPUs (AMD EPYC, Intel Xeon).", "HSE06 band edges of a bulk crystal in our DFT code, 2 runs (2 to 4 atoms): 6 s each on 16 vCPUs (AMD EPYC, Intel Xeon).", "r²SCAN+rVV10 relaxation of a slab in our DFT code, 3 runs (76 to 160 atoms): 104 to 908 s each on 16 vCPUs (Intel Xeon).", "r²SCAN+rVV10 single point of a slab in our DFT code, 3 runs (76 to 160 atoms): 36 to 220 s each on 16 vCPUs (Intel Xeon)."]}